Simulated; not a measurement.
{"formula": "Y2AuSn2", "space_group": "C2/m", "property": "plasma frequency and Fermi velocity", "method": {"name": "r²SCAN", "program": "The DFT code and BoltzTraP2 26.3.1", "known_error": "In our tests on 28 metals, its plasma frequencies missed the measured ones by 13% in the median and were mostly too high, most of all in the magnets Fe and FeSn, at 1.7 and 2.6 times the measured."}, "notes": ["BoltzTraP2 interpolated the bands from 1713 irreducible k-points. The sums over the Fermi surface are at 300 K, without spin–orbit coupling. The plasma frequency is Drude's, unscreened. All electrons are taken to have one mean free path λ, which isn't calculated. Correlations that make electrons heavier are left out.", "These are the figures of the magnetic order that is given, and can change much with that order."], "caution": "The crystal's structure or ground state is in some doubt; see the notes after the results.", "structure": {"cell": {"a": 11.235, "b": 4.498, "c": 10.992, "beta": 115.98}, "sites": [["Y", "4i", -0.0025, 0, 0.3234], ["Y", "4i", 0.1812, 0, 0.1116], ["Au", "4i", 0.294, 0, 0.6721], ["Sn", "4i", 0.352, 0, 0.4393], ["Sn", "4i", 0.4556, 0, 0.1092]], "relaxed_in": "r²SCAN", "starting_structure": "a guess, made by putting other elements into a known structure and scaling its cell"}, "values": {"plasma_frequency_eV": 2.86, "rms_fermi_velocity_1e5_m_per_s": 3.47, "resistivity_times_mean_free_path_1e-16_ohm_m2": 23.8, "lowest_plasma_frequency_eV": 2.46, "highest_plasma_frequency_eV": 3.3, "resistivity_times_mean_free_path_along_best_axis_1e-16_ohm_m2": 17.9, "resistivity_times_mean_free_path_along_worst_axis_1e-16_ohm_m2": 32.7, "spin_polarisation_of_current_percent": 7}, "ground_state": {"method": "r²SCAN", "program": "dft", "energy_above_hull_meV_per_atom": 98, "magnetic_order": "ferromagnetic", "kind_of_order_is_decided_in_this_method": false}, "notes_on_the_results": {"notes": ["The plasma frequency is 3.30 eV at 3° from [10−1], 2.75 at 2° from [101] and 2.46 along b, with a root mean square of 2.86.", "The resistivity times λ is 17.9 × 10⁻¹⁶ Ω m² at 7° from [10−1], 25.3 at 5° from [101] and 32.7 along b, with a harmonic mean of 23.8.", "The mean plasma frequency is 2.09 eV for the majority spin and 1.95 eV for the minority spin, which add in squares. In these sums the two spins have 0.24 and 0.41 states per eV and atom, with root-mean-square velocities of 4.19 and 2.98 × 10⁵ m/s. With one relaxation time, the current's spin polarisation is 7%, in favour of the majority spin.", "The remaining notes are on the crystal's structure and ground state.", "The magnetic order is undecided, since the lowest states are too close to rank with confidence. DFT often gives a metal weak moments that the real one lacks, so this one's may not be real."]}, "run_times": {"this_property": ["r²SCAN single point with band energies, 9 runs (10 atoms, 450 k-points, spin-polarised): from 41 s (bands at 112 k-points) to 79 s (bands at 707 k-points) on 16 vCPUs (AMD EPYC), summing to 10 min.", "BoltzTraP2, band interpolation and Boltzmann transport, 4 runs (10 atoms): from 4 s (11 bands, 112 irreducible k-points) to 14 s (12 bands, 1,713 irreducible k-points) on 4 vCPUs (AMD EPYC), summing to 29 s.", "Together these used 2.7 vCPU-hours."]}}